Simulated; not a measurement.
{"property": "nucleation of a metal on a surface: a small cluster, flat against heaped", "metal": "Nb", "atoms": 5, "substrate": "Ru(0001), with a full layer of H in fcc hollows", "series": ["Nb clusters on Ru(0001), with a full layer of H in fcc hollows, by the number of atoms", "Clusters of 5 atoms on Ru(0001), with a full layer of H in fcc hollows, by the metal", "Clusters of 5 Nb atoms, by the substrate"], "slab": "The slab was cut from the bulk crystal, with 4 atomic layers. The lowest 2 are held at the bulk's places. Its cell has 80 atoms.", "method": "Plane-wave PAW DFT, with a dipole correction, a 3×3 k-mesh and 0.15 eV of Gaussian smearing, from which the energies are extrapolated to none. r²SCAN+rVV10 (cutoff 510 eV) chose the structures. RPBE (510 eV) and PBEsol (510 eV) relaxed those again wherever they give a value, with no wider search. All are on r²SCAN+rVV10's lattice. In the DFT code each final energy had a search for lower electronic states with collinear spins, which doesn't try every magnetic order. There is no spin–orbit, zero-point or thermal term, and no vibrations were calculated. The free atom is in each method's lowest state, which needn't be the real atom's.", "search": "The learned potentials PET-MAD-S v1.6.0 and PET-OMat-S v1.0.0 (with D3) and a third one relaxed 518 random, grown and altered starts, and any that split or came within 4.3 Å of its periodic image was dropped. r²SCAN+rVV10 at 450 eV on a 2×2 k-mesh shifted off Γ began to relax 11 of their low structures, and went on with 5, of which 4 had the full settings. A potential also chose some of the relaxations' steps, but every structure here ends on DFT's own forces (at most 0.06 eV/Å, or 0.08 in the other relaxed methods).", "definitions": "A cluster is heaped if an atom sits on top of others, or stands over 1.2 Å above one and clearly further from the slab, so an upright one counts. Any other is called flat, and can be tilted, puckered or even three-dimensional. Either may be a saddle. One under which a bond of the slab has parted counts apart, as reacted. Reactions, alloying and defects weren't searched for. But for their difference, the energies are of the lower of flat and heaped, and a positive binding is a gain.", "known_errors": "This method missed our own marks against measurements. In r²SCAN+rVV10, dimers' binding on metals had a median error of 47% (0.09 eV; always guessing the measured median gives 34%), too strong in 6 of 14, with the right sign in 10 of 11 changes over 0.1 eV. Lone atoms' binding, nearly all on metals, had a median error of 26% (0.53 eV; always guessing the measured median gives 15%), too strong in 21 of 26, with the right sign in 48 of 62 changes over 0.1 eV. Whether the flat cluster of six is the lower gave the observed wetting in 50 of 59 pairs, and wrongly said 'wets' in 9 and 'does not wet' in 0, while guessing that metals alone are wetted gets 50. No nitride, silica or passivated face was among these. A search of twice the effort from another seed, on 25 random pairs of this sort, ended over 0.1 eV lower for 8 of 129 structures and as much higher for 1 (by at most 1.2 eV, or 11% of that one's binding against free atoms). It found 6 forms that the first hadn't, and missed 3. With a denser mesh (and a metal one layer thicker) or a wider sheet, the binding per atom of 12 clusters of four against free atoms moved by at most 0.09 eV (2%). Heaped less flat moved by at most 0.11 eV (10% of its mean size), but for one case whose new search missed the lowest heap, by 2.0 eV.", "doubts": ["Some of these results are doubtful; see the notes after them."], "energies_eV": {"binding per atom, against lone adatoms": {"r²SCAN+rVV10": 0.16, "RPBE": 0.22, "PBEsol": 0.21}, "binding of the last atom, against a lone adatom": {"r²SCAN+rVV10": 0.41, "RPBE": 0.21, "PBEsol": 0.78}, "energy per atom over the bulk metal": {"r²SCAN+rVV10": 1.39, "RPBE": 1.41, "PBEsol": 1.4}, "binding per atom, against free atoms": {"r²SCAN+rVV10": 5.37, "RPBE": 4.98, "PBEsol": 6.31}, "binding against two clusters, of 3 and 2 atoms": {"r²SCAN+rVV10": 1.37, "RPBE": 1.28, "PBEsol": 1.45}}, "agreement_on_the_sign": {"binding per atom, against lone adatoms": "all 3 methods agree"}, "forms_not_found": {"heaped": "Of the heaped structures that r²SCAN+rVV10 followed, 2 reacted with the surface."}, "reacted_over_the_lowest_intact_in_r²SCAN+rVV10_eV": -5.77, "structures_in_r²SCAN+rVV10": {"surface_cell_ang": [[10.79, 0.0], [-5.39, 9.34]], "flat": {"shape": "planar", "raised_atoms": 0, "distances_between_neighbours_ang": [2.58, 2.61, 2.66, 2.68, 2.73, 2.82, 2.86], "each_atom's_nearest_in_the_slab_ang": ["H 2.00, H 2.10, H 2.16", "H 2.02, H 2.03, H 2.04, Ru 2.79, Ru 2.79, Ru 2.93", "H 1.99, H 2.13, H 2.14, Ru 2.79, Ru 2.82, Ru 2.86", "H 1.93, H 2.05, H 2.13, Ru 2.72, Ru 2.78, Ru 2.84", "H 1.94, H 2.02, H 2.12, Ru 2.68, Ru 2.76, Ru 2.79"], "heights_over_the_clean_slab's_highest_atom_but_H_ang": [2.39, 2.4, 2.4, 2.32, 2.28], "largest_move_of_a_slab_atom_but_H_ang": 0.07, "bader_charge_e": 2.98, "atoms'_Hirshfeld_moments_muB": [-0.4, 0.6, -0.1, 0.2, 0.8], "moment_of_the_cell_muB": 1.0, "work_function_eV": 3.6, "binding_within_the_cluster_lifted_off_and_frozen_eV": 12.94, "binding_of_that_frozen_cluster_to_the_slab_eV": 13.93, "distance_to_its_periodic_image_ang": 5.4, "atoms_from_its_middle_ang": ["Nb 1.35 1.40 0.03", "Nb 0.00 -1.13 0.05", "Nb -1.31 1.37 0.04", "Nb 2.67 -0.82 -0.04", "Nb -2.71 -0.83 -0.08"], "nearest_slab_atoms_ang": ["H 1.28 -0.16 -1.21", "H -1.28 -0.17 -1.21", "H 0.00 -2.62 -1.32", "H -4.21 -0.20 -1.28", "H 4.16 -0.20 -1.29", "H 2.70 2.33 -1.29", "H -2.78 -2.58 -1.27", "H -2.70 2.31 -1.28", "H 2.77 -2.56 -1.27", "H -0.02 2.67 -1.07", "Ru -2.71 0.62 -2.33", "Ru 2.70 0.62 -2.34", "Ru -1.37 -1.77 -2.30", "Ru 1.36 -1.76 -2.31", "Ru -4.06 -1.75 -2.33", "Ru 0.00 0.62 -2.30", "Ru 1.34 2.94 -2.32", "Ru -1.34 2.94 -2.31", "Ru 4.05 -1.74 -2.34", "H 1.36 4.51 -1.33"]}, "reacted": {"shape": "planar", "distances_between_neighbours_ang": [2.73, 2.82, 2.83, 2.98, 3.02, 3.05, 3.38], "each_atom's_nearest_in_the_slab_ang": ["H 1.96, H 1.97, H 2.21, Ru 2.45, Ru 2.64", "H 1.96, H 2.02, Ru 2.40, Ru 2.74", "H 1.95, H 1.95, H 1.99, H 2.21, Ru 2.26", "H 1.93, H 2.01, H 2.03, H 2.13, Ru 2.27", "H 1.93, H 1.95, Ru 2.49, Ru 2.63"], "heights_over_the_clean_slab's_highest_atom_but_H_ang": [2.14, 2.13, 2.08, 2.04, 2.19], "slab_bonds_parted": {"H–Ru": 19}, "largest_move_of_a_slab_atom_but_H_ang": 0.18, "bader_charge_e": 6.13, "atoms'_Hirshfeld_moments_muB": [0.0, 0.0, 0.0, 0.0, 0.0], "moment_of_the_cell_muB": 0.0, "work_function_eV": 3.88, "distance_to_its_periodic_image_ang": 5.5, "atoms_from_its_middle_ang": ["Nb 1.99 -0.46 0.02", "Nb -0.56 0.75 0.01", "Nb -3.28 -0.64 -0.03", "Nb 2.42 2.34 -0.08", "Nb -0.57 -1.98 0.07"], "nearest_slab_atoms_ang": ["H 3.25 0.83 0.80", "H -2.18 -1.76 1.12", "H 1.05 -1.77 1.13", "H -2.27 0.70 0.96", "H -3.75 -2.55 -0.31", "H 0.86 3.60 -0.27", "H 1.10 1.28 1.04", "H 4.26 3.04 -0.90", "H -4.83 0.67 -0.90", "Ru -2.21 -0.78 -2.02", "Ru 1.69 1.49 -2.06", "H 0.43 -3.83 -1.01", "Ru -0.95 1.58 -2.20", "Ru 3.13 -0.82 -2.11", "Ru -0.95 -3.11 -2.12", "H -0.99 3.09 -1.07", "Ru 0.39 -0.77 -2.06", "Ru 3.10 3.92 -2.11", "Ru -5.03 -0.77 -2.09", "H -2.30 -3.93 -1.06", "H 4.48 -1.52 -1.01", "Ru 4.42 1.58 -2.07", "Ru -3.66 1.55 -2.07", "Ru -3.67 -3.03 -1.98", "Ru 0.45 3.86 -1.95", "Ru 1.73 -3.07 -2.05"]}}, "lone_adatom": {"binding_against_the_free_atom_eV": {"r²SCAN+rVV10": 5.22, "RPBE": 4.75, "PBEsol": 6.1}, "in_r²SCAN+rVV10": {"each_atom's_nearest_in_the_slab_ang": ["H 2.06, H 2.06, H 2.12, Ru 2.24, Ru 2.50, Ru 2.50"], "heights_over_the_clean_slab's_highest_atom_but_H_ang": [1.8], "largest_move_of_a_slab_atom_but_H_ang": 0.12, "bader_charge_e": 1.13, "atoms'_Hirshfeld_moments_muB": [0.0], "moment_of_the_cell_muB": 0.0, "work_function_eV": 4.01}}, "free_atom's_unpaired_electrons": {"r²SCAN+rVV10": 5.0, "RPBE": 5.0, "PBEsol": 5.0}, "bulk_metal_cohesive_energy_eV": {"r²SCAN+rVV10": 6.76, "RPBE": 6.39, "PBEsol": 7.7}, "clean_slab_in_r²SCAN+rVV10": {"work_function_eV": 5.06}, "other_runs": "Those of the lone adatom, the clean slab and the other references are in this pair's record of two atoms, and each smaller cluster's in its own.", "notes_on_the_results": {"doubts": ["With 4 and 5 Nb a learned potential gave a lower structure that came too near its periodic image, such as an endless chain, so a larger cell may hold a lower and longer shape.", "With 1, 2, 3, 4 and 5 Nb a reacted structure lies lower in r²SCAN+rVV10, so the intact ones that the energies use are only metastable.", "The program questioned the state or energy of the free atom in PBEsol (fractionally_occupied_shell)."]}, "run_times": ["relaxations with a learned potential, and not DFT, 3 runs (85 atoms): 11 to 35 s each on one shared H100.", "search for a cluster's structures on the learned potential PET-MAD-S v1.6.0 (85 atoms): 1,384 s on 8 vCPUs (AMD EPYC).", "search for a cluster's structures on the learned potential PET-OMat-S v1.0.0 (85 atoms): 333 s on 8 vCPUs (Intel Xeon).", "r²SCAN+rVV10 points of a first look at a cluster, in the DFT code, 4 runs (85 atoms): 10 to 13 s each on one H100.", "r²SCAN+rVV10 points of a first look at a cluster (first steps chosen on PET-MAD-S v1.6.0, corrected to them), in the DFT code, 3 runs (85 atoms): 19 to 21 s each on one H100.", "r²SCAN+rVV10 points of a first look at a cluster (first steps chosen on PET-OMat-S v1.0.0, corrected to them), in the DFT code, 4 runs (85 atoms): 17 to 20 s each on one H100.", "r²SCAN+rVV10 points that relax a cluster (first steps chosen on PET-MAD-S v1.6.0, corrected to them), in the DFT code (85 atoms): 81 s on one H100.", "r²SCAN+rVV10 points that relax a cluster, with the search for lower states (first steps chosen on PET-OMat-S v1.0.0, corrected to them), in the DFT code, 2 runs (85 atoms): 86 to 236 s each on one H100.", "r²SCAN+rVV10 points that relax a cluster, with the search for lower states, in the DFT code, 3 runs (85 atoms): 54 to 232 s each on one H100.", "RPBE points that relax a cluster, with the search for lower states (first steps chosen on PET-OMat-S v1.0.0, corrected to them), in the DFT code (85 atoms): 62 s on one H100.", "PBEsol points that relax a cluster, with the search for lower states (first steps chosen on PET-OMat-S v1.0.0, corrected to them), in the DFT code (85 atoms): 54 s on one H100.", "r²SCAN+rVV10 single points of a cluster lifted off its slab, with the search for lower states, in the DFT code (5 atoms): 27 s on one H100."]}